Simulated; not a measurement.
{"formula": "Ta2V3Sn", "space_group": "P6_3/mmc", "property": "magnetic ground state among collinear orders", "method": {"name": "r²SCAN", "program": "dft", "known_error": "On metals of V to Ni other than oxides and halides in our tests, it told rightly whether a magnet has a net moment or is an antiferromagnet in 82 of 96, made strong magnets' net moments 14% too large on average, and gave moments to 13 of 22 that have no magnetic order. Its competing phases and elements may have used any of our builds. Put on one zero, their energies agreed within 0.13 meV per atom in nine of ten, but about one magnetic run in fifty ended in another state."}, "notes": ["The values leave out spin–orbit coupling."], "structure": {"cell": {"a": 5.057, "c": 8.676}, "sites": [["Ta", "4f", "1/3", "2/3", 0.0647], ["V", "6h", 0.8219, 0.6438, 0.25], ["Sn", "2a", 0, 0, 0]], "relaxed_in": "r²SCAN", "starting_structure": "a guess, made by putting other elements into another crystal's structure, and relaxing or resizing it with learned potentials"}, "values": {"magnetic_order": "none", "kind_of_order_is_decided_in_this_method": true, "net_moment_μB_per_formula_unit": 0.0}, "ground_state": {"method": "r²SCAN", "program": "dft", "energy_above_hull_meV_per_atom": 57}, "notes_on_the_results": {"notes": ["No lower state came from starting with parallel or opposed spins."]}}